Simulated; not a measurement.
{"title": "C dissolved in Ti₂N, between its sites and at its vacancies", "series": ["C in conducting nitrides, at vacancies", "C in conducting nitrides, between the sites", "Light impurities in Ti₂N, at N vacancies", "Light impurities in Ti₂N, at Ti vacancies", "Light impurities in Ti₂N, between the sites"], "method": "Plane-wave PAW DFT in VASP 6.6.1, in a neutral periodic cell of the ideal crystal, of fixed size, with no spin–orbit coupling. The supercells have no spin, though PBEsol tested the guest's main structures for a moment. The learned potentials PET-MAD-S 1.6 and PET-OMat-S 1.0 proposed structures and shaped the optimiser's steps, and give none of the values. r²SCAN relaxed them with quicker settings: a coarse 2×2×2 k-mesh, a smearing of 0.2 eV, a cutoff of 400 eV, and softer PAW datasets, some with fewer semicore shells. Those also gave the guest's force constants, by central differences with the host held still. Its final energies are single points at 500 eV, with the recommended or harder datasets, on a 5×5×5 mesh in the coarse mesh's density (Harris's energy), extrapolated from a smearing of 0.1 eV to none. For those each structure was given any symmetry that it had within 0.1 Å, and stretched to those datasets' lattice, which was relaxed at 800 eV. r²SCAN+rVV10, PBEsol and RPBE gave single points at those structures on the coarse mesh, stretched to each one's own lattice (for r²SCAN+rVV10 only to first order, by the pressure), and take r²SCAN's correction for the mesh and its force constants. Each relaxed its own gases and elements.", "search": "Each potential relaxed the guest from starts all over the crystal and within 2.8 Å of each vacancy, and shook the lowest forms. Forms with a neighbour of another element in the vacancy, and the guest at that neighbour's site, were also sought. r²SCAN screened the unlike low ones by single points, and relaxed the likeliest. A lower form can be missed, and the guest meets no other defect or guest. Twenty random cases were searched again, harder and from another seed but with the same potentials. They gave no lower interstitial, and one trap that was 0.04 eV lower. ", "definitions": "A solution energy is that of putting one guest atom in the crystal, in the lowest form found, and is positive where that costs energy. It's static unless it has the zero-point energies, of the guest and the gas alone. At a vacancy the guest may take the empty site or lie beside it, and the removed atom joins its own pure element (N₂ gas; hexagonal close-packed Ti), so those energies are lower in a crystal that is poor in that element, and the sites are not for one equilibrium. A binding energy is that gained when an interstitial guest meets a vacancy that is already there. A solubility is the guests per host atom in equilibrium with 1 bar of each named gas, for an ideal gas and guests that don't meet. Above about −2 it only says how far the guest's activity must fall for the solution to be dilute, and any compound that the guest forms with the host would cap it. Values at a temperature count the guest's own harmonic vibrations and its equivalent places, but not the host's vibrations, expansion, melting or changes of phase, which can be worth a decade or two. A relaxation volume is the defect's swelling of the crystal at a fixed shape: the rise in the cell's pressure times its volume, over the bulk modulus for an even scaling of the perfect crystal. A free crystal's can differ much where the crystal is anisotropic or its atoms shift under pressure, and a small one even in sign. The strain energy is roughly what the even swelling would release, and hasn't been taken off.", "known_errors": "We found no sound measurement for this sort of guest and host, so these values are unchecked. In tests, a still finer mesh moved solution and binding energies by up to 0.07 eV (6%) in eight cases, harder datasets at 600 eV by up to 0.04 eV (1%) in six, and a self-consistent density moved five solution energies by up to 0.03 eV (1%). Seventeen metals' vacancies were within 3% of a second program's. The fine mesh's own correction can be 0.6 eV (20 to 60%), so the other methods, which borrow it, aren't wholly independent. The cell's size wasn't tested. Relaxation volumes come from the coarse mesh, and were up to 12% off for five interstitials, and probably about 20% for copper's vacancy, though one doubtful test gave 50%.", "doubts": ["Some of these results are doubtful; see the notes after them."], "host": {"name": "Ti₂N", "structure": "anti-rutile", "space_group": "P4_2/mnm (136)", "r²SCAN lattice constants, Å": [4.943, 4.943, 3.028], "r²SCAN bulk modulus, under a uniform stretch with no relaxation, GPa": 217, "supercell": "96 sites, about 12 Å or more from their images", "formation energy, eV per atom": {"r²SCAN": -1.45, "r²SCAN+rVV10": -1.51, "PBEsol": -1.47, "RPBE": -1.18}, "r²SCAN mean Bader charges, e": {"Ti": 1.01, "N": -2.02}}, "forms": {"as an interstitial": {"solution energy, eV": {"from diamond": {"static": {"r²SCAN": -0.58, "r²SCAN+rVV10": -0.59, "PBEsol": -0.42, "RPBE": -0.41}}, "from CH₄, leaving H₂": {"static": {"r²SCAN": 0.77, "r²SCAN+rVV10": 0.63, "PBEsol": 0.87, "RPBE": 1.04}, "with zero-point energies": {"r²SCAN": 0.21, "r²SCAN+rVV10": 0.07, "PBEsol": 0.33, "RPBE": 0.5}}}, "agreement": "r²SCAN, r²SCAN+rVV10, PBEsol and RPBE put the static solution energy from diamond from -0.59 to -0.41 eV, a spread of 31% of r²SCAN's value.", "log₁₀ of the solubility in this form": {"under CH₄ and H₂": {"100 °C": {"r²SCAN": 0.6, "r²SCAN+rVV10": 2.5, "PBEsol": -0.9, "RPBE": -3.3}, "400 °C": {"r²SCAN": 2.9, "r²SCAN+rVV10": 3.9, "PBEsol": 2.1, "RPBE": 0.7}, "800 °C": {"r²SCAN": 4.2, "r²SCAN+rVV10": 4.9, "PBEsol": 3.7, "RPBE": 2.8}}}, "r²SCAN's lowest form": {"form": "The guest is on a site of N, 0.03 Å from its centre. An atom of N (2.9 Å from the guest) lies off the sites, or shares one.", "guest's nearest atoms' distances, Å": {"Ti": [2.09, 2.09, 2.1, 2.11, 2.11, 2.12]}, "guest's Bader charge, e": -2.27, "guest's Bader volume, Å³": 14.0, "quanta of the guest's vibrations, meV": [68, 77, 82], "relaxation volume, Å³": 4.3, "strain energy of the fixed cell, eV": 0.01, "atoms around the guest (x y z from it, Å)": "Ti 1.44 -1.51 0.00; Ti -1.05 -0.95 1.53; Ti 1.11 0.90 -1.54; Ti -1.36 1.61 -0.07; Ti -1.05 -0.97 -1.55; Ti 1.05 0.98 1.56; N -0.01 2.50 -1.53; N -0.02 0.02 3.03; N 0.00 0.01 -3.05"}, "other low forms": [{"static energy over that form, eV": {"r²SCAN": 0.05, "r²SCAN+rVV10": 0.05, "PBEsol": 0.04, "RPBE": 0.05}, "in r²SCAN": {"form": "The guest is on a site of N, 0.13 Å from its centre. An atom of N (2.6 Å from the guest) lies off the sites, or shares one.", "guest's nearest atoms' distances, Å": {"Ti": [2.05, 2.05, 2.05, 2.15, 2.15, 2.15], "N": [2.59]}, "guest's Bader charge, e": -2.22, "guest's Bader volume, Å³": 13.7, "quanta of the guest's vibrations, meV": [69, 80, 82], "relaxation volume, Å³": 4.3, "strain energy of the fixed cell, eV": 0.01, "atoms around the guest (x y z from it, Å)": "Ti -1.32 -1.56 0.00; Ti -0.93 0.93 -1.57; Ti -0.93 0.93 1.57; Ti 1.47 1.56 0.00; Ti 1.26 -0.95 -1.47; Ti 1.26 -0.95 1.47; N 2.59 -0.05 0.00; N 0.13 -0.06 -3.03; N 0.13 -0.06 3.03"}}, {"static energy over that form, eV": {"r²SCAN": 0.09, "r²SCAN+rVV10": 0.08, "PBEsol": 0.01, "RPBE": 0.07}, "in r²SCAN": {"form": "The guest lies 1.78 Å from the nearest site, which is one of Ti.", "guest's nearest atoms' distances, Å": {"Ti": [1.98, 1.98, 2.18, 2.18, 2.18, 2.18]}, "guest's Bader charge, e": -1.87, "guest's Bader volume, Å³": 11.9, "quanta of the guest's vibrations, meV": [55, 75, 98], "relaxation volume, Å³": 3.5, "strain energy of the fixed cell, eV": 0.01, "atoms around the guest (x y z from it, Å)": "Ti -1.14 1.62 0.00; Ti 1.14 -1.62 0.00; Ti -1.35 -0.92 -1.45; Ti 1.35 0.92 1.45; Ti -1.35 -0.92 1.45; Ti 1.35 0.92 -1.45; N -2.58 0.04 0.00; N 2.58 -0.04 0.00; N -0.02 2.50 -1.52; N 0.02 -2.50 1.52; N 0.02 -2.50 -1.52; N -0.02 2.50 1.52"}}]}, "at the N vacancy": {"lone vacancy's formation energy, eV": {"r²SCAN": 4.51, "r²SCAN+rVV10": 4.68, "PBEsol": 4.7, "RPBE": 3.74}, "solution energy, with the making of the vacancy, eV": {"from diamond": {"static": {"r²SCAN": 1.92, "r²SCAN+rVV10": 2.07, "PBEsol": 2.18, "RPBE": 1.38}}, "from CH₄, leaving H₂": {"static": {"r²SCAN": 3.27, "r²SCAN+rVV10": 3.29, "PBEsol": 3.48, "RPBE": 2.83}, "with zero-point energies": {"r²SCAN": 2.71, "r²SCAN+rVV10": 2.74, "PBEsol": 2.94, "RPBE": 2.29}}}, "binding energy, eV": {"static": {"r²SCAN": 2.01, "r²SCAN+rVV10": 2.02, "PBEsol": 2.1, "RPBE": 1.96}, "with zero-point energies": {"r²SCAN": 2.01, "r²SCAN+rVV10": 2.02, "PBEsol": 2.1, "RPBE": 1.96}}, "agreement": "r²SCAN, r²SCAN+rVV10, PBEsol and RPBE put the static binding energy from 1.96 to 2.10 eV, a spread of 7% of r²SCAN's value.", "log₁₀ of the vacancies per host atom that would trap half of the guests": {"100 °C": {"r²SCAN": -26.7, "r²SCAN+rVV10": -26.8, "PBEsol": -27.8, "RPBE": -25.9}, "400 °C": {"r²SCAN": -14.5, "r²SCAN+rVV10": -14.6, "PBEsol": -15.1, "RPBE": -14.1}, "800 °C": {"r²SCAN": -8.9, "r²SCAN+rVV10": -8.9, "PBEsol": -9.2, "RPBE": -8.6}}, "in r²SCAN": {"form": "The guest is on a site of N, 0.0 Å from its centre.", "guest's nearest atoms' distances, Å": {"Ti": [2.09, 2.09, 2.1, 2.1, 2.1, 2.1]}, "guest's Bader charge, e": -2.34, "guest's Bader volume, Å³": 14.3, "quanta of the guest's vibrations, meV": [67, 78, 81], "relaxation volume, Å³": 2.3, "strain energy of the fixed cell, eV": 0.0, "atoms around the guest (x y z from it, Å)": "Ti 1.48 1.48 0.00; Ti -1.48 -1.48 0.00; Ti 1.01 -1.01 -1.55; Ti -1.01 1.01 -1.55; Ti 1.01 -1.01 1.55; Ti -1.01 1.01 1.55; N 0.00 0.00 -3.04; N 0.00 0.00 3.04"}}, "at the Ti vacancy": {"lone vacancy's formation energy, eV": {"r²SCAN": 3.83, "r²SCAN+rVV10": 3.98, "PBEsol": 4.06, "RPBE": 3.44}, "solution energy, with the making of the vacancy, eV": {"from diamond": {"static": {"r²SCAN": 3.1, "r²SCAN+rVV10": 3.24, "PBEsol": 3.42, "RPBE": 2.88}}, "from CH₄, leaving H₂": {"static": {"r²SCAN": 4.44, "r²SCAN+rVV10": 4.46, "PBEsol": 4.72, "RPBE": 4.33}, "with zero-point energies": {"r²SCAN": 3.89, "r²SCAN+rVV10": 3.9, "PBEsol": 4.18, "RPBE": 3.8}}}, "binding energy, eV": {"static": {"r²SCAN": 0.15, "r²SCAN+rVV10": 0.16, "PBEsol": 0.21, "RPBE": 0.15}, "with zero-point energies": {"r²SCAN": 0.15, "r²SCAN+rVV10": 0.16, "PBEsol": 0.21, "RPBE": 0.15}}, "agreement": "r²SCAN, r²SCAN+rVV10, PBEsol and RPBE put the static binding energy from 0.15 to 0.21 eV, a spread of 40% of r²SCAN's value.", "log₁₀ of the vacancies per host atom that would trap half of the guests": {"100 °C": {"r²SCAN": -2.2, "r²SCAN+rVV10": -2.3, "PBEsol": -2.9, "RPBE": -2.2}, "400 °C": {"r²SCAN": -1.3, "r²SCAN+rVV10": -1.3, "PBEsol": -1.6, "RPBE": -1.2}, "800 °C": {"r²SCAN": -0.8, "r²SCAN+rVV10": -0.8, "PBEsol": -1.0, "RPBE": -0.8}}, "in r²SCAN": {"form": "The guest lies 1.76 Å from the nearest site, which is one of Ti. Site with no atom of its own within 0.7 Å: Ti (3.5 Å from the guest).", "guest's nearest atoms' distances, Å": {"Ti": [1.97, 1.99, 2.15, 2.18, 2.21, 2.22], "N": [2.56]}, "guest's Bader charge, e": -1.86, "guest's Bader volume, Å³": 12.2, "quanta of the guest's vibrations, meV": [54, 75, 98], "relaxation volume, Å³": 0.5, "strain energy of the fixed cell, eV": 0.0, "atoms around the guest (x y z from it, Å)": "Ti 1.64 -1.10 0.07; Ti -1.63 1.14 0.05; Ti 0.93 1.35 -1.39; Ti -0.91 -1.35 -1.44; Ti -0.92 -1.34 1.49; Ti 0.89 1.36 1.51; N 0.07 -2.56 0.03; N -0.04 2.58 0.05; N 2.52 0.01 -1.42; N -2.52 0.03 -1.46; N 2.48 -0.01 1.58; N -2.51 0.03 1.57"}}}, "notes_on_the_results": {"doubts": ["This crystal has empty places, and in the lowest interstitial at least one of its atoms has left its own site, which may take a high barrier. By the quicker settings, the guest in the undisturbed crystal lies about 0.1 eV higher, and would have a higher solution energy, a stronger binding to vacancies and perhaps a lower barrier, by up to that much."]}, "run_times": ["a perfect crystal, relaxed in r²SCAN in VASP, 4 runs (2 to 6 atoms): 68 to 733 s each on 32 vCPUs (AMD EPYC).", "a perfect crystal, relaxed in PBEsol in VASP, 3 runs (2 to 6 atoms): 49 to 274 s each on 32 vCPUs (AMD EPYC).", "a perfect crystal, relaxed in RPBE in VASP, 3 runs (2 to 6 atoms): 35 to 356 s each on 32 vCPUs (AMD EPYC, Intel Xeon).", "a perfect crystal, relaxed in r²SCAN+rVV10 in VASP, 3 runs (2 to 6 atoms): 68 to 599 s each on 32 vCPUs (AMD EPYC).", "a reference gas, relaxed in r²SCAN in VASP, with its vibrations, 3 runs (2 to 5 atoms): 197 to 443 s each on 16 vCPUs (AMD EPYC).", "a reference gas, relaxed in PBEsol in VASP, with its vibrations, 3 runs (2 to 5 atoms): 131 to 223 s each on 16 vCPUs (AMD EPYC).", "a reference gas, relaxed in RPBE in VASP, with its vibrations, 3 runs (2 to 5 atoms): 90 to 269 s each on 16 vCPUs (AMD EPYC, Intel Xeon).", "a reference gas, relaxed in r²SCAN+rVV10 in VASP, with its vibrations, 3 runs (2 to 5 atoms): 550 to 2,214 s each on 16 vCPUs (AMD EPYC).", "single points in r²SCAN and r²SCAN+rVV10 in VASP, with Bader charges by critic2, and r²SCAN's levels on the fine mesh, 12 runs (95 to 97 atoms): 3,582 to 12,710 s each on 32 vCPUs (AMD EPYC, Intel Xeon).", "a PBEsol single point in VASP, on the coarse mesh, 12 runs (95 to 97 atoms): 456 to 806 s each on 16 vCPUs (AMD EPYC, Intel Xeon).", "a RPBE single point in VASP, on the coarse mesh, 12 runs (95 to 97 atoms): 673 to 1,518 s each on 16 vCPUs (AMD EPYC).", "a search for forms and paths with the learned potential PET-MAD-S 1.6, which only proposes structures (97 atoms): 442 s on 8 vCPUs (Intel Xeon).", "a search for forms and paths with the learned potential PET-OMat-S 1.0, which only proposes structures (97 atoms): 428 s on 8 vCPUs (Intel Xeon).", "the choice of the next runs, with any further paths from the learned potential PET-MAD-S 1.6, 4 runs: 2 to 3 s each on 4 vCPUs (AMD EPYC, Intel Xeon).", "a r²SCAN single point in VASP, to screen a proposed structure, 33 runs (95 to 97 atoms): 415 to 1,036 s each on 16 vCPUs (AMD EPYC, Intel Xeon).", "a r²SCAN relaxation in VASP, with the guest's force constants, 5 runs (96 to 97 atoms): 1,821 to 2,478 s each on 32 vCPUs (AMD EPYC, Intel Xeon).", "a r²SCAN search for a saddle in VASP, with the guest's force constants and a descent to its ends, 4 runs (97 atoms): 2,526 to 6,248 s each on 32 vCPUs (AMD EPYC, Intel Xeon).", "PBEsol single points in VASP, with and without spin, 4 runs (96 to 97 atoms): 1,202 to 2,169 s each on 16 vCPUs (AMD EPYC, Intel Xeon).", "a search for single sites' forms with the learned potential PET-MAD-S 1.6, which only proposes structures, 2 runs (95 atoms): 283 to 437 s each on 4 vCPUs (AMD EPYC, Intel Xeon).", "a search for single sites' forms with the learned potential PET-OMat-S 1.0, which only proposes structures, 2 runs (95 atoms): 299 to 453 s each on 4 vCPUs (AMD EPYC).", "a r²SCAN relaxation in VASP, 2 runs (95 atoms): 684 to 1,169 s each on 32 vCPUs (AMD EPYC, Intel Xeon).", "a search for the guest's forms at a vacancy with the learned potential PET-MAD-S 1.6, which only proposes structures, 4 runs (96 atoms): 108 to 285 s each on 8 vCPUs (AMD EPYC, Intel Xeon).", "a search for the guest's forms at a vacancy with the learned potential PET-OMat-S 1.0, which only proposes structures, 2 runs (96 atoms): 87 to 112 s each on 8 vCPUs (Intel Xeon)."]}